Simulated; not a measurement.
{"material": "Ama2 Sr₂SnS₄(100) on Fm-3m LiCl(100)", "family": "junctions of semiconductors and insulators", "design": {"substrate": "LiCl", "film": "Sr2SnS4", "fit": 1}, "method": "One abrupt interface between two stoichiometric slabs in vacuum, at 0 K, with the film strained to the substrate. Indices are on the axes of each space group's standard setting. Each crystal was relaxed beforehand in r²SCAN+rVV10 in VASP. The learned potential PET-MAD ranked its faces and endings, and with D3 chose the arrangement, and but for magnetic metals and some other magnets set the film's thinning and inner displacements and each slab's far face, which DFT holds as they are. r²SCAN+rVV10 in our DFT code (PAW, 480 eV, dipole correction) relaxed up to 6 Å on each side of the interface, and the same atoms of each slab alone, for up to three pairs of endings. The values are those of the pair with the highest work of separation less the cost of its two cuts, which is the potential's less what the bare slabs gain in DFT. Band edges are those of the unstrained bulk crystals in HSE06, plus any spin–orbit shift from r²SCAN in VASP, lined up by the atoms' potentials in each slab's middle, and followed to the interface along any field there.", "check_against_measurements": {"summary": "The valence offsets were compared with published measurements on 103 pairs, whatever face was measured, and the conduction offsets on 40, many of them derived from measured gaps. They were 0.91 and 0.93 eV off (root mean square). Half of the valence offsets were within 0.38 eV, but 19 missed by over 1 eV, and the worst by 3.9 eV. Sorted afterwards, those with a face that is said to be made neutral by a partly filled plane, or with a warning of a field, did no better than predicting no change, and those with a gap of over 6 eV were about 1.2 eV off. The work and the dipole are unchecked. About a fifth of the library was added after this comparison: most of its magnets, ordered alloys and semimetals, every crystal of over 24 atoms, and those with Pr, Nd or a noble gas.", "properties": {"valence offset": {"bar": "missed, with a mean error in a change of 0.92 eV, against a bar of 0.35 and 1.76 for predicting no change", "least_change_taken_as_resolved": "0.95 eV"}, "conduction offset": {"bar": "missed, with a mean error in a change of 0.70 eV, against a bar of 0.35 and 1.42 for predicting no change", "least_change_taken_as_resolved": "0.95 eV"}}}, "known_limit": "Our DFT code often warns that a k-mesh, which is shifted off Γ, lacks the crystal's symmetry. For 107 bulk crystals with that warning, the HSE06 gaps were within 0.1 eV of VASP's. Its effect on the slabs is untested.", "warnings": ["Nothing tests how far the two crystals would react in time, or whether this interface could be grown. Other faces, endings or oxygen contents can give very different values."], "caution": "Some of these results are doubtful; see the notes after them.", "substrate": {"formula": "LiCl", "space_group": "Fm-3m", "lattice_lengths_A": [5.083, 5.083, 5.083], "face": "(100)", "cells_in_the_ending": 1, "outer_planes_before_relaxing": "LiCl, LiCl at 2.5 Å", "on_the_relaxed_bare_face": "each element's outermost atom lies at a depth of 0.0 Å for Cl and 0.2 Å for Li", "hse06_gap_eV": 7.89, "r2scan_rvv10_gap_without_spin_orbit_coupling_eV": 7.33, "spin_orbit_coupling_included": false, "bare_ionisation_energy_eV": 7.85, "bare_electron_affinity_eV": -0.05}, "film": {"formula": "Sr2SnS4", "space_group": "Ama2", "lattice_lengths_A": [9.994, 10.327, 7.275], "face": "(100)", "cells_in_the_ending": 2, "outer_planes_before_relaxing": "Sr, S₂ at 0.5 Å, Sr₂Sn₂S₄ at 2.5 Å", "on_the_relaxed_bare_face": "each element's outermost atom lies at a depth of 0.0 Å for Sr, 0.1 Å for S and 2.0 Å for Sn", "note": "The lattice lengths are the unstrained crystal's, and the bare levels the strained film's.", "hse06_gap_eV": 3.59, "r2scan_rvv10_gap_without_spin_orbit_coupling_eV": 3.03, "spin_orbit_coupling_included": true, "bare_ionisation_energy_eV": 5.69, "bare_electron_affinity_eV": 2.11}, "fit": "2 cells of Sr₂SnS₄(100) on 6 of LiCl(100), with [001] along [011], in 77.5 Å² and 152 atoms; the film is strained by +4.4% and −1.2% in the plane and −0.9% along its normal", "values": {"valence_offset_eV": 1.72, "conduction_offset_eV": -2.58, "work_of_separation_J_per_m2": 0.34, "shortest_distance_across_A": 2.44, "interface_dipole_eV": -0.43, "alignment": "straddling (type I), with the lower conduction edge in Sr₂SnS₄ and the higher valence edge in Sr₂SnS₄"}, "standard_errors": {}, "definitions": {"valence_offset_eV": "The film's valence edge less the substrate's.", "conduction_offset_eV": "The film's conduction edge less the substrate's.", "work_of_separation_J_per_m2": "The energy to part the interface into two relaxed slabs, with the film still strained.", "shortest_distance_across_A": "The shortest distance between an atom of the substrate and one of the film.", "interface_dipole_eV": "How far joining raises the film's levels against the substrate's, from where a common vacuum level puts them."}, "search": ["the learned potential PET-MAD, with D3's dispersion, relaxed 32 placings, and has a work of separation of 0.39 J/m² for this one", "LiCl ends, before relaxing and in one cell of its face, in LiCl, LiCl at 2.5 Å", "Sr₂SnS₄(100) is made neutral by a partly filled outer plane, and ends, before relaxing and in 2 cells of its face, in Sr, S₂ at 0.5 Å, Sr₂Sn₂S₄ at 2.5 Å"], "other_endings": [], "bonding": "shortest distance across 2.44 Å (S–Li, the film's atom first); contacts within 1.17 times their covalent radii and 0.7 Å of both atoms' shortest: S–Li 2.6 per nm² at 2.44–2.47 Å, Sr–Cl 3.9 per nm² at 3.01–3.14 Å, Sr–Li 1.3 per nm² at 3.22 Å", "structure": {"cell_A": [[7.188, 0.0, 0.0], [0.0, 10.782, 0.0], [0.0, 0.0, 53.76]], "symbols": "Li Cl Li Cl Li Cl Li Cl Li Cl Li Cl Li Cl Li Cl Li Cl Li Cl Li Cl Li Cl Li Cl Li Cl Li Cl Li Cl Li Cl Li Cl Li Cl Li Cl Li Cl Li Cl Li Cl Li Cl Li Cl Li Cl Li Cl Li Cl Li Cl Li Cl Li Cl Li Cl Li Cl Li Cl Li Cl Li Cl Li Cl Li Cl Li Cl Li Cl Li Cl Li Cl Li Cl Li Cl Li Cl Li Cl Li Cl Li Cl Sr S S Sr Sn S S Sr Sn S S S S Sr Sr S S Sr Sn S S Sr Sn S S S S Sr Sr S S Sr Sn S S Sr Sn S S S S Sr Sr S S Sr Sn S S Sr Sn S S S S Sr", "substrate_atoms": 96, "positions_from_the_learned_potential_A": [[1.8, 1.8, 7.42], [0.0, 10.78, 7.24], [0.01, 0.01, 9.78], [1.8, 1.79, 9.85], [1.8, 1.8, 12.37], [0.0, 0.0, 12.37], [0.0, 0.0, 14.91], [1.8, 1.8, 14.91], [1.8, 1.8, 17.45], [0.0, 0.0, 17.45], [0.0, 0.0, 19.99], [1.8, 1.8, 19.99], [1.79, 1.82, 22.63], [7.12, 0.03, 22.56], [0.02, 0.19, 24.99], [1.73, 1.93, 25.26], [1.8, 5.39, 7.42], [0.0, 3.59, 7.24], [0.01, 3.6, 9.78], [1.8, 5.39, 9.85], [1.8, 5.39, 12.37], [-0.0, 3.59, 12.37], [-0.0, 3.59, 14.91], [1.8, 5.39, 14.91], [1.8, 5.39, 17.45], [-0.0, 3.59, 17.45], [-0.0, 3.59, 19.99], [1.8, 5.39, 19.99], [1.77, 5.32, 22.38], [0.03, 3.57, 22.51], [7.04, 3.41, 25.93], [2.27, 5.73, 25.61], [1.8, 8.99, 7.42], [0.0, 7.19, 7.24], [0.01, 7.19, 9.78], [1.8, 8.98, 9.85], [1.8, 8.98, 12.37], [-0.0, 7.19, 12.37], [-0.0, 7.19, 14.91], [1.8, 8.98, 14.91], [1.8, 8.98, 17.45], [-0.0, 7.19, 17.45], [-0.0, 7.19, 19.99], [1.8, 8.98, 19.99], [1.75, 9.14, 22.49], [0.07, 7.17, 22.52], [0.12, 7.15, 24.91], [1.63, 9.13, 25.08], [5.39, 1.8, 7.42], [3.6, 10.78, 7.24], [3.6, 0.01, 9.78], [5.39, 1.79, 9.85], [5.39, 1.8, 12.37], [3.59, -0.0, 12.37], [3.59, -0.0, 14.91], [5.39, 1.8, 14.91], [5.39, 1.8, 17.45], [3.59, -0.0, 17.45], [3.59, -0.0, 19.99], [5.39, 1.8, 19.99], [5.37, 1.81, 22.61], [3.57, 0.01, 22.57], [3.48, 0.11, 25.84], [5.31, 1.72, 25.33], [5.39, 5.39, 7.42], [3.6, 3.59, 7.24], [3.6, 3.6, 9.78], [5.39, 5.39, 9.85], [5.39, 5.39, 12.37], [3.59, 3.59, 12.37], [3.59, 3.59, 14.91], [5.39, 5.39, 14.91], [5.39, 5.39, 17.45], [3.59, 3.59, 17.45], [3.59, 3.59, 19.99], [5.39, 5.39, 19.99], [5.48, 5.33, 22.55], [3.59, 3.61, 22.59], [3.59, 3.56, 25.0], [5.63, 5.28, 25.03], [5.39, 8.99, 7.42], [3.6, 7.19, 7.24], [3.6, 7.19, 9.78], [5.39, 8.98, 9.85], [5.39, 8.98, 12.37], [3.59, 7.19, 12.37], [3.59, 7.19, 14.91], [5.39, 8.98, 14.91], [5.39, 8.98, 17.45], [3.59, 7.19, 17.45], [3.59, 7.19, 19.99], [5.39, 8.98, 19.99], [5.34, 9.01, 22.53], [3.6, 7.16, 22.43], [3.3, 7.63, 24.6], [5.35, 8.69, 25.18], [1.05, 1.53, 46.52], [3.01, 3.72, 46.24], [0.02, 9.53, 46.41], [5.11, 9.94, 44.31], [4.76, 3.78, 44.59], [2.64, 0.56, 44.46], [6.37, 1.98, 44.43], [1.46, 5.14, 44.1], [1.44, 9.22, 44.52], [5.97, 5.83, 44.82], [3.13, 7.55, 44.57], [3.61, 3.9, 42.47], [0.1, 9.14, 42.52], [1.18, 1.4, 42.06], [4.88, 6.7, 42.12], [3.61, 9.69, 41.52], [0.01, 4.3, 41.52], [5.08, 3.43, 39.58], [5.01, 9.75, 39.58], [2.53, 2.19, 39.58], [6.66, 0.71, 39.58], [1.49, 8.82, 39.58], [1.42, 4.36, 39.58], [6.12, 7.58, 39.58], [3.06, 6.1, 39.58], [3.61, 9.69, 37.64], [0.02, 4.3, 37.64], [1.19, 1.38, 37.1], [4.78, 6.77, 37.1], [3.61, 3.85, 36.57], [0.01, 9.24, 36.57], [5.09, 10.13, 34.63], [5.02, 3.78, 34.63], [2.53, 0.56, 34.63], [6.68, 2.05, 34.63], [1.5, 4.74, 34.63], [1.43, 9.17, 34.63], [6.12, 5.95, 34.63], [3.08, 7.44, 34.63], [3.59, 3.82, 32.71], [0.0, 9.23, 32.72], [1.32, 1.47, 32.08], [4.83, 6.77, 32.11], [3.7, 9.79, 31.75], [0.05, 4.28, 31.77], [5.06, 3.07, 30.12], [5.01, 9.79, 29.72], [2.4, 2.33, 29.38], [6.73, 0.65, 29.66], [1.46, 8.91, 30.01], [1.24, 4.4, 29.66], [6.14, 7.65, 29.61], [2.85, 6.19, 29.79], [3.42, 9.61, 27.95], [6.63, 4.49, 28.08], [4.54, 6.72, 27.41]], "relaxed_positions_A": [[1.8, 1.8, 7.42], [0.0, 10.78, 7.24], [0.01, 0.01, 9.78], [1.8, 1.79, 9.85], [1.8, 1.8, 12.37], [0.0, 0.0, 12.37], [0.0, 0.0, 14.91], [1.8, 1.8, 14.91], [1.8, 1.8, 17.45], [0.0, 0.0, 17.45], [0.0, 0.0, 19.99], [1.8, 1.8, 19.99], [1.78, 1.81, 22.66], [7.13, 0.02, 22.56], [-0.04, 0.11, 25.01], [1.72, 1.93, 25.26], [1.8, 5.39, 7.42], [0.0, 3.59, 7.24], [0.01, 3.6, 9.78], [1.8, 5.39, 9.85], [1.8, 5.39, 12.37], [0.0, 3.59, 12.37], [0.0, 3.59, 14.91], [1.8, 5.39, 14.91], [1.8, 5.39, 17.45], [0.0, 3.59, 17.45], [0.0, 3.59, 19.99], [1.8, 5.39, 19.99], [1.77, 5.32, 22.41], [0.03, 3.58, 22.5], [7.02, 3.38, 25.97], [2.26, 5.73, 25.59], [1.8, 8.99, 7.42], [0.0, 7.19, 7.24], [0.01, 7.19, 9.78], [1.8, 8.98, 9.85], [1.8, 8.98, 12.37], [0.0, 7.19, 12.37], [0.0, 7.19, 14.91], [1.8, 8.98, 14.91], [1.8, 8.98, 17.45], [0.0, 7.19, 17.45], [0.0, 7.19, 19.99], [1.8, 8.98, 19.99], [1.76, 9.13, 22.51], [0.07, 7.16, 22.52], [0.15, 7.14, 24.93], [1.66, 9.13, 25.06], [5.39, 1.8, 7.42], [3.6, 10.78, 7.24], [3.6, 0.01, 9.78], [5.39, 1.79, 9.85], [5.39, 1.8, 12.37], [3.59, 0.0, 12.37], [3.59, 0.0, 14.91], [5.39, 1.8, 14.91], [5.39, 1.8, 17.45], [3.59, 0.0, 17.45], [3.59, 0.0, 19.99], [5.39, 1.8, 19.99], [5.36, 1.8, 22.63], [3.58, 0.01, 22.54], [3.41, 0.17, 25.92], [5.29, 1.69, 25.27], [5.39, 5.39, 7.42], [3.6, 3.59, 7.24], [3.6, 3.6, 9.78], [5.39, 5.39, 9.85], [5.39, 5.39, 12.37], [3.59, 3.59, 12.37], [3.59, 3.59, 14.91], [5.39, 5.39, 14.91], [5.39, 5.39, 17.45], [3.59, 3.59, 17.45], [3.59, 3.59, 19.99], [5.39, 5.39, 19.99], [5.48, 5.33, 22.57], [3.58, 3.61, 22.59], [3.59, 3.6, 25.0], [5.63, 5.26, 25.04], [5.39, 8.99, 7.42], [3.6, 7.19, 7.24], [3.6, 7.19, 9.78], [5.39, 8.98, 9.85], [5.39, 8.98, 12.37], [3.59, 7.19, 12.37], [3.59, 7.19, 14.91], [5.39, 8.98, 14.91], [5.39, 8.98, 17.45], [3.59, 7.19, 17.45], [3.59, 7.19, 19.99], [5.39, 8.98, 19.99], [5.36, 9.02, 22.56], [3.61, 7.17, 22.44], [3.34, 7.61, 24.63], [5.39, 8.69, 25.19], [1.04, 1.54, 46.58], [2.99, 3.73, 46.29], [0.0, 9.54, 46.47], [5.1, 9.95, 44.37], [4.75, 3.8, 44.65], [2.62, 0.57, 44.52], [6.35, 1.99, 44.48], [1.45, 5.15, 44.16], [1.43, 9.23, 44.57], [5.96, 5.84, 44.87], [3.12, 7.56, 44.63], [3.6, 3.91, 42.53], [0.08, 9.15, 42.57], [1.17, 1.41, 42.11], [4.86, 6.71, 42.17], [3.59, 9.71, 41.57], [-0.0, 4.31, 41.57], [5.07, 3.44, 39.63], [5.0, 9.76, 39.64], [2.52, 2.2, 39.64], [6.64, 0.72, 39.64], [1.47, 8.83, 39.63], [1.4, 4.37, 39.64], [6.11, 7.59, 39.64], [3.05, 6.11, 39.64], [3.6, 9.7, 37.7], [0.0, 4.31, 37.7], [1.18, 1.39, 37.16], [4.77, 6.78, 37.16], [3.59, 3.86, 36.62], [-0.0, 9.25, 36.62], [5.08, 10.14, 34.69], [5.01, 3.79, 34.69], [2.52, 0.57, 34.69], [6.66, 2.06, 34.68], [1.48, 4.75, 34.69], [1.41, 9.18, 34.69], [6.11, 5.97, 34.69], [3.07, 7.45, 34.68], [3.57, 3.83, 32.76], [-0.0, 9.24, 32.76], [1.31, 1.45, 32.14], [4.8, 6.78, 32.18], [3.67, 9.81, 31.78], [0.05, 4.28, 31.82], [5.05, 3.09, 30.21], [5.0, 9.79, 29.77], [2.41, 2.33, 29.4], [6.71, 0.65, 29.67], [1.46, 8.91, 30.04], [1.24, 4.38, 29.71], [6.12, 7.64, 29.67], [2.85, 6.17, 29.82], [3.43, 9.58, 27.97], [6.63, 4.48, 28.12], [4.56, 6.7, 27.47]], "largest_force_eV_per_A": 0.074}, "notes_on_the_results": {"warnings": ["Sr₂SnS₄'s bare levels, and so the dipole, are those of its partly filled plane, and may be far from a real surface's. So may the line-up, where the crystals hardly bond."]}, "run_times": ["structure search with the learned potential PET-MAD and D3 (152 atoms): 230 s on 16 vCPUs (AMD EPYC).", "r²SCAN+rVV10 potentials and edges of a bulk crystal in our DFT code, 2 runs (2 to 14 atoms): 7 to 10 s each on 16 vCPUs (AMD EPYC).", "HSE06 band edges of a bulk crystal in our DFT code, 2 runs (2 to 14 atoms): 4 to 14 s each on 16 vCPUs (AMD EPYC).", "r²SCAN+rVV10 relaxation of a slab in our DFT code, 3 runs (56 to 152 atoms): 26 to 190 s each on 16 vCPUs (AMD EPYC, Intel Xeon).", "r²SCAN+rVV10 single point of a slab in our DFT code, 3 runs (56 to 152 atoms): 40 to 206 s each on 16 vCPUs (Intel Xeon)."]}